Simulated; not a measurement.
{"material": "Cmcm ZrSi₂(001) on I-42d CuInTe₂(110)", "family": "metals on semiconductors and insulators", "design": {"substrate": "CuInTe2", "film": "ZrSi2", "fit": 1}, "method": "One abrupt interface between two stoichiometric slabs in vacuum, at 0 K, with the film strained to the substrate. Indices are on the axes of each space group's standard setting. Each crystal was relaxed beforehand in r²SCAN+rVV10 in VASP. The learned potential PET-MAD ranked its faces and endings, and with D3 chose the arrangement, and but for magnetic metals and some other magnets set the film's thinning and inner displacements and each slab's far face, which DFT holds as they are. r²SCAN+rVV10 in our DFT code (PAW, 480 eV, dipole correction) relaxed up to 6 Å on each side of the interface, and the same atoms of each slab alone, for up to three pairs of endings. The values are those of the pair with the highest work of separation less the cost of its two cuts, which is the potential's less what the bare slabs gain in DFT. Band edges are those of the unstrained bulk crystals in HSE06, plus any spin–orbit shift from r²SCAN in VASP, lined up by the atoms' potentials in each slab's middle, and followed to the interface along any field there.", "check_against_measurements": {"summary": "The barriers were compared with published measurements on 249 pairs, whatever face was measured and with a pair's two barriers related by its measured gap, and were 0.45 eV off for electrons and 0.53 for holes (root mean square), with the largest misses on wide gaps. Their differences between two substrates under one metal beat predicting none, though for electrons only narrowly without the gaps of over 5 eV, but those between two metals on one substrate didn't: they were 0.44 eV off against 0.38, though 70% of those measured at 0.2 eV or more had the right sign. The works were compared with those of 62 pairs, mostly from liquid drops on ceramics or glass and then raised by 28% (the median by which the solid metals' calculated surface energies exceed their liquids' measured surface tensions), and were 0.76 J/m² too high on average, most of all on nitrides, SiC and diamond, and their differences were worse than predicting none (1.04 against 0.54 J/m²). The dipole is unchecked. Where two metals' barriers were calculated to differ by 0.65 eV or more, the measured difference was typically a third of that, so a ranking of metals is the calculation's, and may not hold in real contacts. The 25 electron barriers that were calculated at 0.6 eV or less, with 1.5 eV or more for holes, were 0.5 eV too low on average. About a fifth of the library was added after this comparison: most of its magnets, ordered alloys and semimetals, every crystal of over 24 atoms, and those with Pr, Nd or a noble gas. Eleven electron barriers with those metals, seven of them Cr's, were then 0.77 eV off, or 0.43 without Cr on BN, which was 2.2 eV too low. Three more were stopped unfinished.", "properties": {"electron barrier": {"bar": "missed, with an error in a change of substrate of 0.63 eV, against a bar of 0.40 and 1.31 for predicting no change", "least_change_taken_as_resolved": "0.65 eV"}, "hole barrier": {"bar": "missed, with an error in a change of substrate of 0.80 eV, against a bar of 0.40 and 1.71 for predicting no change", "least_change_taken_as_resolved": "0.8 eV"}}, "failed": {"a barrier's change between two metals on one substrate": "an error of 0.44 eV, against a bar of 0.40 and 0.38 for predicting no change", "work of separation": "an error in a change of 1.04 J/m², against a bar of 0.45 and 0.54 for predicting no change"}}, "known_limit": "Against measurements of liquid metals on crystals with a gap, this method's works of separation did worse than predicting no change. They are those of ideal, clean faces, and can be many times the measured ones, above all on diamond, SiC and nitrides. Our DFT code often warns that a k-mesh, which is shifted off Γ, lacks the crystal's symmetry. For 107 bulk crystals with that warning, the HSE06 gaps were within 0.1 eV of VASP's. Its effect on the slabs is untested.", "warnings": ["Nothing tests how far the two crystals would react in time, or whether this interface could be grown. Other faces, endings or oxygen contents can give very different values."], "caution": "Some of these results are doubtful; see the notes after them.", "substrate": {"formula": "CuInTe2", "space_group": "I-42d", "lattice_lengths_A": [6.209, 6.209, 12.407], "face": "(110)", "cells_in_the_ending": 1, "outer_planes_before_relaxing": "CuInTe, Te at 0.3 Å, CuInTe at 2.3 Å, Te at 2.5 Å", "on_the_relaxed_bare_face": "each element's outermost atom lies at a depth of 0.0 Å for Te, 0.9 Å for Cu and 0.9 Å for In", "hse06_gap_eV": 0.83, "r2scan_rvv10_gap_without_spin_orbit_coupling_eV": 0.46, "spin_orbit_coupling_included": true, "bare_ionisation_energy_eV": 5.0, "bare_electron_affinity_eV": 4.17}, "film": {"formula": "ZrSi2", "space_group": "Cmcm", "lattice_lengths_A": [3.682, 14.811, 3.664], "face": "(001)", "cells_in_the_ending": 1, "outer_planes_before_relaxing": "ZrSi₂, ZrSi₂ at 1.8 Å", "on_the_relaxed_bare_face": "each element's outermost atom lies at a depth of 0.0 Å for Si and 0.2 Å for Zr", "note": "The lattice lengths are the unstrained crystal's, and the bare levels the strained film's.", "bare_work_function_eV": 4.45}, "fit": "4 cells of ZrSi₂(001) on 2 of CuInTe₂(110), with [110] along [1-11], in 108.9 Å² and 172 atoms; the film is strained by +3.5% and −3.5% in the plane and +0.2% along its normal", "values": {"electron_barrier_eV": 0.46, "hole_barrier_eV": 0.37, "work_of_separation_J_per_m2": 1.02, "shortest_distance_across_A": 2.22, "interface_dipole_eV": -0.18}, "standard_errors": {}, "definitions": {"electron_barrier_eV": "The substrate's conduction edge less the Fermi level.", "hole_barrier_eV": "The Fermi level less the substrate's valence edge.", "work_of_separation_J_per_m2": "The energy to part the interface into two relaxed slabs, with the film still strained.", "shortest_distance_across_A": "The shortest distance between an atom of the substrate and one of the film.", "interface_dipole_eV": "How far joining raises the film's levels against the substrate's, from where a common vacuum level puts them."}, "search": ["the learned potential PET-MAD, with D3's dispersion, relaxed 32 placings, and has a work of separation of 1.21 J/m² for this one", "CuInTe₂ ends, before relaxing and in one cell of its face, in CuInTe, Te at 0.3 Å, CuInTe at 2.3 Å, Te at 2.5 Å", "ZrSi₂ ends, before relaxing and in one cell of its face, in ZrSi₂, ZrSi₂ at 1.8 Å"], "other_endings": [], "bonding": "shortest distance across 2.22 Å (Si–Cu, the film's atom first); contacts within 1.17 times their covalent radii and 0.7 Å of both atoms' shortest: Si–Cu 3.7 per nm² at 2.22–2.58 Å, Si–Te 2.8 per nm² at 2.59–2.83 Å, Si–In 4.6 per nm² at 2.61–2.89 Å, Zr–Cu 0.9 per nm² at 2.94 Å, Zr–Te 5.5 per nm² at 2.96–3.24 Å", "structure": {"cell_A": [[7.6, 0.0, 0.0], [2.545, 14.334, 0.0], [0.0, 0.0, 50.4]], "symbols": "Te Cu In Te Te Cu In Te Te Cu In Te Te Cu In Te Te Cu In Te Te Cu In Te Te Cu In Te Te Cu In Te Te Cu In Te Te Cu In Te Te Cu In Te Te Cu In Te Te Cu In Te Te Cu In Te Te Cu In Te Te Cu In Te Te Cu In Te Te Cu In Te Te Cu In Te Te Cu In Te Te Cu In Te Te Cu In Te Zr Si Si Zr Si Si Zr Si Si Zr Si Si Zr Si Si Zr Si Si Zr Si Si Zr Si Si Zr Si Si Zr Si Si Zr Si Si Zr Si Si Zr Si Si Zr Si Si Zr Si Si Zr Si Si Zr Si Si Zr Si Si Zr Si Si Zr Si Si Zr Si Si Zr Si Si Zr Si Si Zr Si Si Zr Si Si Zr Si Si Zr Si Si Zr Si Si", "substrate_atoms": 88, "positions_from_the_learned_potential_A": [[7.58, 2.8, 7.51], [2.16, 3.86, 8.32], [7.07, 0.18, 8.33], [2.29, 6.18, 7.4], [3.76, 2.51, 9.73], [6.55, 14.24, 9.66], [6.33, 3.65, 9.86], [6.53, 6.42, 10.03], [2.63, 6.36, 11.88], [2.55, 14.33, 12.02], [2.54, 3.55, 12.03], [7.52, 2.56, 12.18], [6.25, 6.15, 14.08], [6.34, 3.58, 14.23], [3.8, 0.0, 14.23], [3.89, 2.81, 14.38], [7.69, 2.81, 16.27], [2.54, 3.58, 16.42], [7.6, 0.0, 16.42], [2.45, 6.15, 16.57], [3.72, 2.56, 18.47], [3.8, 0.0, 18.62], [6.34, 3.58, 18.62], [6.43, 6.39, 18.77], [2.63, 6.39, 20.66], [7.6, 0.0, 20.81], [2.54, 3.58, 20.81], [7.52, 2.56, 20.96], [6.25, 6.15, 22.86], [6.34, 3.58, 23.01], [3.8, 0.0, 23.01], [3.89, 2.81, 23.16], [7.69, 2.76, 24.98], [2.51, 3.55, 25.17], [2.54, 14.3, 25.24], [2.49, 6.1, 25.31], [3.56, 2.51, 27.24], [6.3, 14.3, 27.47], [6.1, 3.56, 27.12], [6.5, 6.33, 27.45], [2.67, 6.52, 29.48], [0.85, 0.23, 30.01], [2.68, 3.57, 29.78], [7.4, 2.61, 29.41], [5.06, 9.96, 7.51], [7.23, 11.02, 8.32], [4.55, 7.35, 8.33], [7.37, 13.35, 7.4], [8.83, 9.68, 9.73], [1.48, 7.07, 9.66], [3.8, 10.81, 9.86], [4.01, 13.59, 10.03], [7.7, 13.53, 11.88], [5.07, 7.16, 12.02], [7.61, 10.72, 12.03], [4.99, 9.73, 12.18], [3.72, 13.32, 14.08], [3.81, 10.75, 14.23], [8.87, 7.17, 14.23], [8.96, 9.98, 14.38], [5.16, 9.98, 16.27], [7.61, 10.75, 16.42], [5.07, 7.17, 16.42], [7.52, 13.32, 16.57], [8.79, 9.73, 18.47], [8.87, 7.17, 18.62], [3.81, 10.75, 18.62], [3.9, 13.56, 18.77], [7.7, 13.56, 20.66], [5.07, 7.17, 20.81], [7.61, 10.75, 20.81], [4.99, 9.73, 20.96], [3.72, 13.32, 22.86], [3.81, 10.75, 23.01], [8.87, 7.17, 23.01], [8.96, 9.98, 23.16], [5.16, 10.02, 25.09], [7.6, 10.77, 25.17], [5.06, 7.22, 25.17], [7.5, 13.33, 25.41], [8.85, 9.66, 27.05], [1.36, 7.14, 27.35], [3.85, 10.65, 27.51], [3.85, 13.55, 27.62], [7.21, 13.66, 29.87], [5.3, 6.56, 29.64], [3.46, 10.56, 30.25], [7.1, 9.77, 29.61], [6.9, 4.27, 42.75], [4.54, 2.94, 43.0], [1.04, 2.02, 42.7], [3.21, 1.45, 41.07], [5.75, 2.68, 40.99], [1.4, 3.77, 41.03], [6.92, 4.29, 39.16], [4.27, 3.09, 39.18], [1.12, 2.0, 39.14], [3.19, 1.47, 37.34], [5.8, 2.67, 37.34], [1.4, 3.76, 37.34], [6.92, 4.29, 35.53], [4.3, 3.1, 35.53], [1.09, 2.0, 35.52], [3.22, 1.45, 33.73], [5.76, 2.71, 33.69], [1.41, 3.74, 33.69], [6.9, 4.24, 31.87], [4.39, 2.98, 31.74], [1.16, 1.88, 32.03], [7.54, 7.85, 42.75], [5.18, 6.52, 43.0], [1.68, 5.61, 42.7], [3.85, 5.04, 41.07], [6.39, 6.26, 40.99], [2.03, 7.35, 41.03], [7.56, 7.87, 39.16], [4.91, 6.68, 39.18], [1.75, 5.59, 39.14], [3.83, 5.06, 37.34], [6.43, 6.26, 37.34], [2.03, 7.34, 37.34], [7.55, 7.88, 35.51], [4.94, 6.67, 35.5], [1.74, 5.58, 35.53], [3.84, 5.01, 33.69], [6.46, 6.24, 33.68], [2.02, 7.3, 33.64], [7.5, 7.82, 31.79], [5.03, 6.54, 31.83], [1.71, 5.6, 31.9], [8.17, 11.44, 42.75], [5.81, 10.1, 43.0], [2.31, 9.19, 42.7], [4.48, 8.62, 41.07], [7.02, 9.84, 40.99], [2.67, 10.93, 41.03], [8.19, 11.46, 39.16], [5.54, 10.26, 39.18], [2.39, 9.17, 39.14], [4.46, 8.64, 37.34], [7.07, 9.84, 37.34], [2.67, 10.93, 37.34], [8.17, 11.49, 35.5], [5.59, 10.26, 35.48], [2.37, 9.19, 35.52], [4.47, 8.63, 33.68], [7.12, 9.82, 33.63], [2.66, 10.94, 33.7], [8.22, 11.47, 31.8], [5.7, 10.25, 31.78], [2.25, 9.17, 32.09], [6.26, 0.69, 42.75], [6.45, 13.69, 43.0], [2.95, 12.77, 42.7], [5.12, 12.2, 41.07], [7.66, 13.43, 40.99], [0.76, 0.18, 41.03], [6.28, 0.71, 39.16], [6.18, 13.84, 39.18], [3.02, 12.75, 39.14], [5.1, 12.22, 37.34], [7.71, 13.42, 37.34], [0.76, 0.18, 37.34], [6.25, 0.7, 35.51], [6.24, 13.81, 35.49], [3.01, 12.75, 35.53], [5.08, 12.26, 33.64], [7.58, 13.46, 33.55], [0.7, 0.17, 33.74], [6.24, 0.81, 31.86], [5.21, 14.17, 31.52], [3.03, 12.92, 31.76]], "relaxed_positions_A": [[7.58, 2.8, 7.51], [2.16, 3.86, 8.32], [7.07, 0.18, 8.33], [2.29, 6.18, 7.4], [3.76, 2.51, 9.73], [6.55, 14.24, 9.66], [6.33, 3.65, 9.86], [6.53, 6.42, 10.03], [2.63, 6.36, 11.88], [2.55, 14.33, 12.02], [2.54, 3.55, 12.03], [7.52, 2.56, 12.18], [6.25, 6.15, 14.08], [6.34, 3.58, 14.23], [3.8, 0.0, 14.23], [3.89, 2.81, 14.38], [7.69, 2.81, 16.27], [2.54, 3.58, 16.42], [7.6, 0.0, 16.42], [2.45, 6.15, 16.57], [3.72, 2.56, 18.47], [3.8, 0.0, 18.62], [6.34, 3.58, 18.62], [6.43, 6.39, 18.77], [2.63, 6.39, 20.66], [7.6, 0.0, 20.81], [2.54, 3.58, 20.81], [7.52, 2.56, 20.96], [6.25, 6.15, 22.86], [6.34, 3.58, 23.01], [3.8, 0.0, 23.01], [3.89, 2.81, 23.16], [7.67, 2.77, 24.97], [2.5, 3.52, 25.17], [2.54, 14.31, 25.24], [2.49, 6.07, 25.3], [3.47, 2.57, 27.31], [6.28, 14.34, 27.46], [6.04, 3.53, 27.11], [6.46, 6.31, 27.46], [2.56, 6.75, 29.51], [0.94, 0.25, 30.04], [2.61, 3.7, 29.89], [7.41, 2.53, 29.35], [5.06, 9.96, 7.51], [7.23, 11.02, 8.32], [4.55, 7.35, 8.33], [7.37, 13.35, 7.4], [8.83, 9.68, 9.73], [1.48, 7.07, 9.66], [3.8, 10.81, 9.86], [4.01, 13.59, 10.03], [7.7, 13.53, 11.88], [5.07, 7.16, 12.02], [7.61, 10.72, 12.03], [4.99, 9.73, 12.18], [3.72, 13.32, 14.08], [3.81, 10.75, 14.23], [8.87, 7.17, 14.23], [8.96, 9.98, 14.38], [5.16, 9.98, 16.27], [7.61, 10.75, 16.42], [5.07, 7.17, 16.42], [7.52, 13.32, 16.57], [8.79, 9.73, 18.47], [8.87, 7.17, 18.62], [3.81, 10.75, 18.62], [3.9, 13.56, 18.77], [7.7, 13.56, 20.66], [5.07, 7.17, 20.81], [7.61, 10.75, 20.81], [4.99, 9.73, 20.96], [3.72, 13.32, 22.86], [3.81, 10.75, 23.01], [8.87, 7.17, 23.01], [8.96, 9.98, 23.16], [5.13, 10.02, 25.09], [7.55, 10.8, 25.13], [5.05, 7.22, 25.18], [7.49, 13.35, 25.42], [8.79, 9.66, 27.01], [1.31, 7.14, 27.27], [3.77, 10.63, 27.5], [3.85, 13.52, 27.61], [7.23, 13.67, 29.85], [5.19, 6.68, 29.6], [3.55, 10.55, 30.26], [7.13, 9.78, 29.61], [6.93, 4.26, 42.77], [4.58, 2.92, 43.02], [1.07, 2.01, 42.72], [3.25, 1.44, 41.09], [5.79, 2.66, 41.01], [1.43, 3.75, 41.06], [6.96, 4.27, 39.18], [4.3, 3.08, 39.2], [1.15, 1.99, 39.16], [3.22, 1.46, 37.36], [5.83, 2.66, 37.36], [1.43, 3.75, 37.36], [6.95, 4.27, 35.52], [4.36, 3.07, 35.55], [1.13, 2.0, 35.54], [3.25, 1.44, 33.74], [5.78, 2.7, 33.69], [1.48, 3.72, 33.7], [6.96, 4.21, 31.87], [4.42, 2.97, 31.75], [1.19, 1.86, 32.03], [7.57, 7.84, 42.77], [5.21, 6.5, 43.02], [1.71, 5.59, 42.72], [3.88, 5.02, 41.09], [6.42, 6.24, 41.01], [2.07, 7.34, 41.06], [7.59, 7.86, 39.18], [4.94, 6.66, 39.2], [1.79, 5.57, 39.16], [3.86, 5.04, 37.36], [6.47, 6.24, 37.36], [2.07, 7.33, 37.36], [7.58, 7.86, 35.51], [5.0, 6.64, 35.52], [1.78, 5.57, 35.52], [3.9, 5.01, 33.7], [6.47, 6.24, 33.68], [2.08, 7.3, 33.67], [7.59, 7.79, 31.78], [5.08, 6.51, 31.81], [1.77, 5.55, 31.95], [8.21, 11.42, 42.77], [5.85, 10.09, 43.02], [2.35, 9.17, 42.72], [4.52, 8.61, 41.09], [7.06, 9.83, 41.01], [2.7, 10.92, 41.06], [8.23, 11.44, 39.18], [5.58, 10.24, 39.2], [2.42, 9.15, 39.16], [4.5, 8.63, 37.36], [7.1, 9.83, 37.36], [2.71, 10.91, 37.36], [8.21, 11.47, 35.5], [5.66, 10.22, 35.49], [2.41, 9.17, 35.52], [4.53, 8.6, 33.67], [7.15, 9.81, 33.64], [2.7, 10.95, 33.69], [8.24, 11.44, 31.83], [5.75, 10.22, 31.79], [2.31, 9.17, 32.1], [6.3, 0.67, 42.77], [6.49, 13.67, 43.02], [2.98, 12.76, 42.72], [5.15, 12.19, 41.09], [7.69, 13.41, 41.01], [0.8, 0.17, 41.06], [6.32, 0.69, 39.18], [6.21, 13.83, 39.2], [3.06, 12.74, 39.16], [5.13, 12.21, 37.36], [7.74, 13.41, 37.36], [0.8, 0.16, 37.36], [6.27, 0.69, 35.51], [6.29, 13.78, 35.5], [3.04, 12.74, 35.54], [5.13, 12.23, 33.65], [7.61, 13.46, 33.54], [0.74, 0.16, 33.74], [6.28, 0.81, 31.85], [5.32, 14.13, 31.54], [3.05, 12.89, 31.8]], "largest_force_eV_per_A": 0.048}, "notes_on_the_results": {"warnings": ["The joined cell has rearranged, moving an atom of In in CuInTe₂ by 3.6 Å, and another search could end elsewhere.", "The crystals have begun to react or mix, and the values include that. These atoms have lost at least half of their shortest bonds to their own crystal, and are bonded to the other: 2 Te of CuInTe₂ (from In to Si) and 1 In of CuInTe₂ (from Te to Si)."]}, "run_times": ["structure search with the learned potential PET-MAD and D3 (172 atoms): 376 s on 16 vCPUs (AMD EPYC).", "r²SCAN+rVV10 potentials and edges of a bulk crystal in our DFT code (8 atoms): 7 s on 16 vCPUs (AMD EPYC).", "HSE06 band edges of a bulk crystal in our DFT code (8 atoms): 14 s on 16 vCPUs (AMD EPYC).", "r²SCAN+rVV10 relaxation of a slab in our DFT code, 3 runs (84 to 172 atoms): 103 to 551 s each on 16 vCPUs (AMD EPYC, Intel Xeon).", "r²SCAN+rVV10 single point of a slab in our DFT code, 3 runs (84 to 172 atoms): 63 to 361 s each on 16 vCPUs (AMD EPYC)."]}